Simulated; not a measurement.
{"material": "amorphous Ge₂₀Si₁₄Te₃₈.₃S₂₇.₇", "family": "chalcogenide glasses", "design": {"Ge": 20, "As": 0, "Sb": 0, "Si": 14, "Ga": 0, "chalcogens": {"Te": 58, "S": 42}}, "nominal_atomic_percent": {"Ge": 20, "Si": 14, "Te": 38.28, "S": 27.72}, "method": "One small cell of this glass, which a learned potential quenched from the melt. r²SCAN-D3 in the DFT code relaxed the atoms without spin, in a cell whose volume the potential had set, and HSE06 was run on the result. A gap lies between a cell's highest filled and lowest empty levels at Γ. The gap without tail states leaves about four orbitals per hundred atoms out of each band. The formation energy is from the elements' crystals, with no correction. The quench is many orders of magnitude faster than any real melt's, and the glass has no hydrogen or pores, so a deposited film may be denser or lighter. This composition may crystallise or unmix when it is really melted. In tests r²SCAN-D3 lowered the potential's resting cells by 20 to 75 meV/atom, so the potential's structures are approximate.", "check_against_measurements": "None of these values has been checked against measurements.", "atoms_in_the_cell": {"Ge": 16, "S": 22, "Si": 11, "Te": 31}, "shows_crystalline_order": false, "formation_energy_ev_per_atom": -0.183, "r2scan_gap_ev": 0.137, "r2scan_gap_without_tail_states_ev": 1.353, "hse06_gap_ev": 0.243, "hse06_gap_without_tail_states_ev": 1.753, "relaxation": {"converged": true, "steps": 13, "energy_change_ev": -1.498, "largest_force_left_ev_per_angstrom": 0.043}, "structure_from_the_learned_potential": {"cubic_cell_side_angstrom": 13.858, "positions_angstrom": {"Ge": [[1.484, 10.491, 8.488], [9.626, 12.665, 11.738], [11.988, 10.975, 9.074], [6.625, 6.607, 5.36], [3.72, 6.162, 13.64], [0.048, 5.938, 4.769], [9.947, 3.951, 1.358], [6.574, 3.116, 5.471], [0.083, 9.272, 2.638], [9.862, 1.438, 0.842], [8.469, 9.02, 10.54], [9.342, 11.999, 3.431], [1.474, 2.213, 7.266], [13.7, 1.592, 2.86], [4.797, 9.658, 8.816], [9.933, 5.863, 4.9]], "S": [[5.627, 7.457, 13.54], [0.395, 1.076, 9.021], [12.951, 6.069, 9.868], [2.412, 13.51, 11.492], [1.038, 5.39, 6.915], [2.785, 3.86, 4.531], [3.495, 1.889, 2.067], [2.718, 8.674, 8.192], [4.774, 10.948, 0.416], [5.138, 8.315, 5.254], [3.505, 8.635, 2.221], [2.834, 12.293, 8.176], [9.557, 5.118, 10.164], [8.56, 7.56, 5.795], [5.226, 1.285, 5.135], [3.304, 5.646, 1.929], [0.477, 3.623, 1.733], [6.995, 9.088, 2.375], [4.55, 11.468, 3.884], [4.084, 10.564, 10.902], [10.832, 13.13, 4.872], [11.814, 3.772, 7.844]], "Si": [[2.463, 3.747, 2.391], [9.725, 5.671, 12.233], [11.574, 4.416, 9.865], [3.516, 10.765, 2.148], [3.399, 1.852, 4.218], [13.008, 5.553, 7.792], [3.704, 12.468, 10.117], [5.271, 8.972, 1.096], [2.024, 1.414, 10.328], [6.069, 9.929, 4.149], [9.89, 1.122, 4.529]], "Te": [[7.771, 11.183, 5.466], [11.408, 9.528, 3.374], [1.866, 7.679, 12.61], [1.157, 11.589, 1.939], [10.942, 11.46, 13.637], [6.96, 4.782, 3.459], [8.676, 1.993, 6.563], [4.283, 4.018, 12.298], [1.252, 8.343, 4.755], [11.027, 13.315, 9.652], [11.864, 4.728, 13.384], [1.685, 0.315, 5.236], [9.784, 8.163, 12.662], [6.442, 7.626, 9.668], [13.712, 7.575, 0.631], [12.113, 0.079, 0.847], [1.612, 3.306, 11.953], [3.928, 2.106, 8.793], [8.126, 0.692, 2.721], [12.043, 2.569, 11.519], [10.14, 9.207, 8.549], [10.728, 6.958, 2.509], [7.454, 11.336, 11.176], [13.383, 11.062, 6.866], [0.062, 10.301, 10.685], [8.508, 1.033, 12.512], [5.752, 4.936, 7.165], [11.588, 2.921, 3.986], [5.737, 0.083, 9.862], [7.902, 4.615, 13.566], [11.979, 7.275, 6.263]]}}, "structure_relaxed_by_dft": {"cubic_cell_side_angstrom": 13.858, "positions_angstrom": {"Ge": [[1.274, 10.383, 8.758], [9.416, 12.675, 11.69], [11.818, 10.989, 9.227], [6.694, 6.552, 5.472], [3.796, 6.361, 13.319], [0.388, 6.189, 4.812], [9.847, 3.87, 1.377], [6.663, 3.135, 5.499], [0.112, 9.271, 2.731], [9.811, 1.401, 0.714], [8.242, 8.972, 10.432], [9.281, 11.85, 3.609], [1.894, 2.466, 7.353], [0.078, 1.558, 2.767], [4.572, 9.689, 8.783], [9.92, 5.745, 4.901]], "S": [[5.663, 7.665, 13.455], [0.665, 1.264, 8.977], [12.866, 6.206, 9.787], [2.651, 13.705, 11.569], [1.075, 5.445, 6.985], [3.215, 4.103, 4.365], [3.56, 1.812, 2.06], [2.501, 8.556, 8.493], [4.679, 10.996, 0.636], [5.154, 8.192, 5.445], [3.458, 8.466, 2.277], [2.649, 12.154, 8.33], [9.515, 4.989, 10.157], [8.643, 7.493, 5.772], [5.343, 1.317, 5.142], [3.931, 5.344, 1.486], [0.637, 3.748, 1.972], [6.912, 9.073, 2.505], [4.347, 11.255, 4.123], [3.98, 10.498, 11.03], [10.84, 13.014, 4.941], [11.824, 3.79, 7.842]], "Si": [[2.713, 3.788, 2.275], [9.507, 5.569, 12.215], [11.588, 4.503, 9.824], [3.399, 10.607, 2.31], [3.577, 2.006, 4.196], [12.992, 5.601, 7.728], [3.675, 12.385, 10.189], [5.212, 8.988, 1.177], [2.305, 1.526, 10.295], [5.983, 9.834, 4.306], [9.989, 1.039, 4.512]], "Te": [[7.66, 11.187, 5.595], [11.306, 9.491, 2.987], [1.687, 7.821, 12.707], [1.093, 11.554, 1.953], [10.599, 11.498, 13.694], [7.03, 4.761, 3.501], [8.736, 1.935, 6.518], [4.455, 4.729, 11.392], [1.336, 8.788, 4.95], [10.784, 13.343, 9.604], [11.736, 4.742, 13.348], [1.614, 0.734, 5.161], [9.43, 8.064, 12.611], [6.197, 7.556, 9.685], [0.003, 7.34, 0.891], [11.961, 13.757, 0.633], [1.86, 3.683, 11.568], [4.331, 1.891, 8.759], [8.223, 0.6, 2.692], [12.247, 2.717, 11.488], [10.02, 9.212, 8.568], [10.425, 6.881, 2.405], [7.261, 11.211, 11.415], [13.24, 10.814, 7.021], [13.734, 10.543, 10.959], [8.352, 1.073, 12.436], [5.933, 4.862, 7.319], [11.727, 2.77, 3.861], [5.893, 13.458, 9.558], [7.696, 4.5, 13.538], [11.987, 7.177, 6.058]]}}, "run_times": ["a learned potential's quench at 0.5 K/ps in LAMMPS, 4 melts to a run, 4 runs (400 atoms): 4,849 to 5,471 s each on 4 vCPUs (AMD EPYC).", "a learned potential's quench of 6 small cells in LAMMPS (79 atoms): 173 s on 4 vCPUs (AMD EPYC).", "r²SCAN-D3 relaxation, 6 runs (79 to 81 atoms): 61 to 202 s each on 16 vCPUs (AMD EPYC).", "r²SCAN-D3 single point, 6 runs (79 to 81 atoms): 8 to 12 s each on 16 vCPUs (AMD EPYC).", "HSE06 single point, 6 runs (79 to 81 atoms): 22 to 37 s each on 16 vCPUs (AMD EPYC)."]}